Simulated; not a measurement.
{"material": "I4/mmm Sr₄P₂O(001) on P2₁/m HfSe₃(001)", "family": "junctions of semiconductors and insulators", "design": {"substrate": "HfSe3", "film": "Sr4P2O", "fit": 1}, "method": "One abrupt interface between two stoichiometric slabs in vacuum, at 0 K, with the film strained to the substrate. Indices are on the axes of each space group's standard setting. Each crystal was relaxed beforehand in r²SCAN+rVV10 in VASP. The learned potential PET-MAD ranked its faces and endings, and with D3 chose the arrangement, and but for magnetic metals and some other magnets set the film's thinning and inner displacements and each slab's far face, which DFT holds as they are. r²SCAN+rVV10 in our DFT code (PAW, 480 eV, dipole correction) relaxed up to 6 Å on each side of the interface, and the same atoms of each slab alone, for up to three pairs of endings. The values are those of the pair with the highest work of separation less the cost of its two cuts, which is the potential's less what the bare slabs gain in DFT. Band edges are those of the unstrained bulk crystals in HSE06, plus any spin–orbit shift from r²SCAN in VASP, lined up by the atoms' potentials in each slab's middle, and followed to the interface along any field there.", "check_against_measurements": {"summary": "The valence offsets were compared with published measurements on 103 pairs, whatever face was measured, and the conduction offsets on 40, many of them derived from measured gaps. They were 0.91 and 0.93 eV off (root mean square). Half of the valence offsets were within 0.38 eV, but 19 missed by over 1 eV, and the worst by 3.9 eV. Sorted afterwards, those with a face that is said to be made neutral by a partly filled plane, or with a warning of a field, did no better than predicting no change, and those with a gap of over 6 eV were about 1.2 eV off. The work and the dipole are unchecked. About a fifth of the library was added after this comparison: most of its magnets, ordered alloys and semimetals, every crystal of over 24 atoms, and those with Pr, Nd or a noble gas.", "properties": {"valence offset": {"bar": "missed, with a mean error in a change of 0.92 eV, against a bar of 0.35 and 1.76 for predicting no change", "least_change_taken_as_resolved": "0.95 eV"}, "conduction offset": {"bar": "missed, with a mean error in a change of 0.70 eV, against a bar of 0.35 and 1.42 for predicting no change", "least_change_taken_as_resolved": "0.95 eV"}}}, "known_limit": "Our DFT code often warns that a k-mesh, which is shifted off Γ, lacks the crystal's symmetry. For 107 bulk crystals with that warning, the HSE06 gaps were within 0.1 eV of VASP's. Its effect on the slabs is untested.", "warnings": ["Nothing tests how far the two crystals would react in time, or whether this interface could be grown. Other faces, endings or oxygen contents can give very different values."], "caution": "Some of these results are doubtful; see the notes after them.", "substrate": {"formula": "HfSe3", "space_group": "P2_1/m", "lattice_lengths_A": [5.377, 3.723, 9.495], "face": "(001)", "cells_in_the_ending": 1, "outer_planes_before_relaxing": "Se₂, Hf at 1.6 Å, Se at 2.6 Å", "on_the_relaxed_bare_face": "each element's outermost atom lies at a depth of 0.0 Å for Se and 1.6 Å for Hf", "hse06_gap_eV": 0.83, "r2scan_rvv10_gap_without_spin_orbit_coupling_eV": 0.45, "spin_orbit_coupling_included": true, "bare_ionisation_energy_eV": 5.65, "bare_electron_affinity_eV": 4.82}, "film": {"formula": "Sr4P2O", "space_group": "I4/mmm", "lattice_lengths_A": [4.796, 4.796, 15.947], "face": "(001)", "cells_in_the_ending": 1, "outer_planes_before_relaxing": "Sr, P at 0.6 Å, Sr₂O at 2.8 Å", "on_the_relaxed_bare_face": "each element's outermost atom lies at a depth of 0.0 Å for Sr, 0.6 Å for P and 2.5 Å for O", "note": "The lattice lengths are the unstrained crystal's, and the bare levels the strained film's.", "hse06_gap_eV": 1.91, "r2scan_rvv10_gap_without_spin_orbit_coupling_eV": 1.52, "spin_orbit_coupling_included": true, "bare_ionisation_energy_eV": 3.9, "bare_electron_affinity_eV": 1.99}, "fit": "5 cells of Sr₄P₂O(001) on 6 of HfSe₃(001), with [120] along [100], in 120.1 Å² and 249 atoms; the film is strained by +4.2% and +0.3% in the plane and −0.9% along its normal", "values": {"valence_offset_eV": 0.17, "conduction_offset_eV": 1.24, "work_of_separation_J_per_m2": 0.63, "shortest_distance_across_A": 3.06, "interface_dipole_eV": -1.58, "alignment": "staggered (type II), with the lower conduction edge in HfSe₃ and the higher valence edge in Sr₄P₂O"}, "standard_errors": {"valence_offset_eV": 0.2, "conduction_offset_eV": 0.2, "interface_dipole_eV": 0.2}, "definitions": {"valence_offset_eV": "The film's valence edge less the substrate's.", "conduction_offset_eV": "The film's conduction edge less the substrate's.", "work_of_separation_J_per_m2": "The energy to part the interface into two relaxed slabs, with the film still strained.", "shortest_distance_across_A": "The shortest distance between an atom of the substrate and one of the film.", "interface_dipole_eV": "How far joining raises the film's levels against the substrate's, from where a common vacuum level puts them.", "standard_errors": "Rough allowances for tied endings, a field in a slab, charge in r²SCAN's bands or a semimetal's gap on the k-mesh. They aren't statistical, and leave out the method's own error."}, "search": ["the learned potential PET-MAD, with D3's dispersion, relaxed 32 placings, and has a work of separation of 0.90 J/m² for this one", "HfSe₃ ends, before relaxing and in one cell of its face, in Se₂, Hf at 1.6 Å, Se at 2.6 Å", "Sr₄P₂O ends, before relaxing and in one cell of its face, in Sr, P at 0.6 Å, Sr₂O at 2.8 Å"], "other_endings": [], "bonding": "shortest distance across 3.06 Å (Sr–Se, the film's atom first); contacts within 1.17 times their covalent radii and 0.7 Å of both atoms' shortest: Sr–Se 15.0 per nm² at 3.06–3.46 Å", "structure": {"cell_A": [[0.0, 10.753, 0.0], [-11.169, 0.0, 0.0], [0.0, 0.0, 64.0]], "symbols": "Se Se Hf Se Se Hf Se Se Se Se Hf Se Se Hf Se Se Se Se Hf Se Se Hf Se Se Se Se Hf Se Se Hf Se Se Se Se Hf Se Se Hf Se Se Se Se Hf Se Se Hf Se Se Se Se Hf Se Se Hf Se Se Se Se Hf Se Se Hf Se Se Se Se Hf Se Se Hf Se Se Se Se Hf Se Se Hf Se Se Se Se Hf Se Se Hf Se Se Se Se Hf Se Se Hf Se Se Se Se Hf Se Se Hf Se Se Se Se Hf Se Se Hf Se Se Se Se Hf Se Se Hf Se Se Se Se Hf Se Se Hf Se Se Se Se Hf Se Se Hf Se Se Se Se Hf Se Se Hf Se Se Sr P Sr Sr O P Sr Sr P Sr Sr O P Sr Sr P Sr Sr O P Sr Sr P Sr Sr O P Sr Sr P Sr Sr O P Sr Sr P Sr Sr O P Sr Sr P Sr Sr O P Sr Sr P Sr Sr O P Sr Sr P Sr Sr O P Sr Sr P Sr Sr O P Sr Sr P Sr Sr O P Sr Sr P Sr Sr O P Sr Sr P Sr Sr O P Sr Sr P Sr Sr O P Sr Sr P Sr Sr O P Sr", "substrate_atoms": 144, "positions_from_the_learned_potential_A": [[-6.51, 5.16, 7.35], [-6.52, 2.14, 7.37], [-4.66, 0.96, 8.97], [-4.65, 3.65, 9.96], [-6.52, 0.96, 10.94], [-6.52, 3.65, 11.92], [-4.65, 2.45, 13.52], [-4.65, 4.82, 13.55], [-6.52, 1.01, 16.76], [-6.52, 3.38, 16.8], [-4.65, 2.18, 18.39], [-4.65, 4.88, 19.37], [-6.52, 2.18, 20.36], [-6.52, 4.88, 21.34], [-4.65, 3.68, 22.94], [-4.65, 0.67, 22.97], [-6.52, 2.24, 26.18], [-6.52, 4.61, 26.21], [-4.65, 3.42, 27.81], [-4.65, 0.73, 28.83], [-6.52, 3.42, 29.76], [-6.51, 0.74, 30.83], [-4.71, 4.82, 32.31], [-4.66, 2.08, 32.33], [-6.51, 10.54, 7.35], [-6.52, 7.52, 7.37], [-4.66, 6.34, 8.97], [-4.65, 9.03, 9.96], [-6.52, 6.33, 10.94], [-6.52, 9.02, 11.92], [-4.65, 7.83, 13.52], [-4.65, 10.19, 13.55], [-6.52, 6.39, 16.76], [-6.52, 8.75, 16.8], [-4.65, 7.56, 18.39], [-4.65, 10.25, 19.37], [-6.52, 7.56, 20.36], [-6.52, 10.25, 21.34], [-4.65, 9.06, 22.94], [-4.65, 6.05, 22.97], [-6.52, 7.62, 26.18], [-6.52, 9.99, 26.21], [-4.65, 8.79, 27.81], [-4.65, 6.11, 28.83], [-6.51, 8.8, 29.76], [-6.54, 6.12, 30.8], [-4.64, 10.21, 32.39], [-4.63, 7.5, 32.33], [-2.79, 5.16, 7.35], [-2.8, 2.14, 7.37], [-0.93, 0.96, 8.97], [-0.93, 3.65, 9.96], [-2.79, 0.96, 10.94], [-2.79, 3.65, 11.92], [-0.93, 2.45, 13.52], [-0.93, 4.82, 13.55], [-2.79, 1.01, 16.76], [-2.79, 3.38, 16.8], [-0.93, 2.18, 18.39], [-0.93, 4.88, 19.37], [-2.79, 2.18, 20.36], [-2.79, 4.88, 21.34], [-0.93, 3.68, 22.94], [-0.93, 0.67, 22.97], [-2.79, 2.24, 26.18], [-2.79, 4.61, 26.21], [-0.93, 3.42, 27.81], [-0.93, 0.72, 28.82], [-2.79, 3.41, 29.76], [-2.79, 0.72, 30.81], [-0.94, 4.71, 32.35], [-0.92, 2.0, 32.34], [-2.79, 10.54, 7.35], [-2.8, 7.52, 7.37], [-0.93, 6.34, 8.97], [-0.93, 9.03, 9.96], [-2.79, 6.33, 10.94], [-2.79, 9.02, 11.92], [-0.93, 7.83, 13.52], [-0.93, 10.19, 13.55], [-2.79, 6.39, 16.76], [-2.79, 8.75, 16.8], [-0.93, 7.56, 18.39], [-0.93, 10.25, 19.37], [-2.79, 7.56, 20.36], [-2.79, 10.25, 21.34], [-0.93, 9.06, 22.94], [-0.93, 6.05, 22.97], [-2.79, 7.62, 26.18], [-2.79, 9.99, 26.21], [-0.93, 8.79, 27.81], [-0.93, 6.1, 28.83], [-2.79, 8.79, 29.76], [-2.79, 6.11, 30.81], [-0.9, 10.11, 32.35], [-0.91, 7.39, 32.38], [-10.24, 5.16, 7.35], [-10.24, 2.14, 7.37], [-8.38, 0.96, 8.97], [-8.38, 3.65, 9.96], [-10.24, 0.96, 10.94], [-10.24, 3.65, 11.92], [-8.38, 2.45, 13.52], [-8.38, 4.82, 13.55], [-10.24, 1.01, 16.76], [-10.24, 3.38, 16.8], [-8.38, 2.18, 18.39], [-8.38, 4.88, 19.37], [-10.24, 2.18, 20.36], [-10.24, 4.88, 21.34], [-8.38, 3.68, 22.94], [-8.38, 0.67, 22.97], [-10.24, 2.24, 26.18], [-10.24, 4.61, 26.21], [-8.38, 3.42, 27.81], [-8.36, 0.73, 28.82], [-10.24, 3.41, 29.75], [-10.22, 0.71, 30.78], [-8.39, 4.74, 32.32], [-8.39, 2.04, 32.35], [-10.24, 10.54, 7.35], [-10.24, 7.52, 7.37], [-8.38, 6.34, 8.97], [-8.38, 9.03, 9.96], [-10.24, 6.33, 10.94], [-10.24, 9.02, 11.92], [-8.38, 7.83, 13.52], [-8.38, 10.19, 13.55], [-10.24, 6.39, 16.76], [-10.24, 8.75, 16.8], [-8.38, 7.56, 18.39], [-8.38, 10.25, 19.37], [-10.24, 7.56, 20.36], [-10.24, 10.25, 21.34], [-8.38, 9.06, 22.94], [-8.38, 6.05, 22.97], [-10.24, 7.62, 26.18], [-10.24, 9.99, 26.21], [-8.38, 8.79, 27.81], [-8.38, 6.11, 28.82], [-10.23, 8.78, 29.76], [-10.22, 6.09, 30.8], [-8.35, 10.12, 32.31], [-8.36, 7.42, 32.39], [-6.59, 7.33, 56.65], [-3.24, 6.24, 56.1], [-5.47, 5.17, 53.98], [-4.35, 8.4, 53.99], [-6.59, 7.32, 54.08], [-3.24, 6.25, 51.82], [-6.59, 7.32, 51.18], [-3.24, 6.25, 48.81], [-11.06, 5.17, 48.16], [-4.36, 8.4, 46.04], [-5.47, 5.17, 46.04], [-3.24, 6.25, 46.04], [-6.59, 7.32, 43.92], [-3.24, 6.25, 43.28], [-6.59, 7.32, 40.91], [-3.24, 6.25, 40.26], [-5.48, 5.12, 38.1], [-4.35, 8.34, 38.25], [-6.59, 7.32, 38.45], [-3.28, 6.23, 36.08], [-10.25, 5.77, 34.74], [-2.13, 9.48, 56.65], [-9.94, 8.39, 56.1], [-1.0, 7.32, 53.98], [-11.06, 10.55, 53.99], [-2.12, 9.47, 54.08], [-9.94, 8.4, 51.82], [-2.12, 9.47, 51.18], [-9.94, 8.4, 48.81], [-6.59, 7.32, 48.16], [-11.06, 10.55, 46.04], [-1.01, 7.32, 46.04], [-9.94, 8.4, 46.04], [-2.12, 9.47, 43.92], [-9.94, 8.4, 43.28], [-2.12, 9.47, 40.91], [-9.94, 8.4, 40.26], [-1.02, 7.32, 38.03], [-11.08, 10.56, 38.21], [-2.12, 9.46, 38.48], [-10.1, 8.49, 36.04], [-6.28, 7.06, 35.02], [-4.36, 3.03, 56.65], [-1.0, 1.94, 56.1], [-3.24, 0.87, 53.98], [-2.12, 4.1, 53.99], [-4.35, 3.02, 54.08], [-1.01, 1.95, 51.82], [-4.36, 3.02, 51.18], [-1.01, 1.95, 48.81], [-8.82, 0.87, 48.16], [-2.12, 4.1, 46.04], [-3.24, 0.87, 46.04], [-1.01, 1.95, 46.04], [-4.36, 3.02, 43.92], [-1.01, 1.95, 43.28], [-4.36, 3.02, 40.91], [-1.01, 1.95, 40.26], [-3.25, 0.84, 37.98], [-2.1, 4.09, 38.21], [-4.37, 2.98, 38.42], [-1.0, 2.0, 36.15], [-10.06, 0.48, 34.66], [-11.06, 5.18, 56.65], [-7.7, 4.09, 56.1], [-9.94, 3.02, 53.98], [-8.82, 6.25, 53.99], [-11.06, 5.17, 54.08], [-7.71, 4.1, 51.82], [-11.06, 5.17, 51.18], [-7.71, 4.1, 48.81], [-4.36, 3.02, 48.16], [-8.83, 6.25, 46.04], [-9.94, 3.02, 46.04], [-7.71, 4.1, 46.04], [-11.06, 5.17, 43.92], [-7.71, 4.1, 43.28], [-11.06, 5.17, 40.91], [-7.71, 4.1, 40.26], [-9.89, 3.08, 37.99], [-8.84, 6.32, 38.23], [-11.06, 5.2, 38.48], [-7.77, 4.43, 36.08], [-3.01, 3.57, 34.6], [-8.83, 0.88, 56.65], [-5.47, 10.54, 56.1], [-7.71, 9.47, 53.98], [-6.59, 1.95, 53.99], [-8.82, 0.87, 54.08], [-5.47, 10.55, 51.82], [-8.83, 0.87, 51.18], [-5.47, 10.55, 48.81], [-2.12, 9.47, 48.16], [-6.59, 1.95, 46.04], [-7.71, 9.47, 46.04], [-5.47, 10.55, 46.04], [-8.82, 0.87, 43.92], [-5.48, 10.55, 43.28], [-8.82, 0.87, 40.91], [-5.47, 10.55, 40.26], [-7.72, 9.48, 37.95], [-6.57, 1.93, 37.82], [-8.79, 0.89, 38.38], [-5.32, 10.16, 36.04], [-2.71, 8.94, 34.78]], "relaxed_positions_A": [[-6.51, 5.16, 7.35], [-6.52, 2.14, 7.37], [-4.66, 0.96, 8.97], [-4.65, 3.65, 9.96], [-6.52, 0.96, 10.94], [-6.52, 3.65, 11.92], [-4.65, 2.45, 13.52], [-4.65, 4.82, 13.55], [-6.52, 1.01, 16.76], [-6.52, 3.38, 16.8], [-4.65, 2.18, 18.39], [-4.65, 4.88, 19.37], [-6.52, 2.18, 20.36], [-6.52, 4.88, 21.34], [-4.65, 3.68, 22.94], [-4.65, 0.67, 22.97], [-6.52, 2.24, 26.18], [-6.52, 4.61, 26.21], [-4.65, 3.42, 27.81], [-4.65, 0.73, 28.83], [-6.52, 3.42, 29.76], [-6.51, 0.73, 30.82], [-4.73, 4.84, 32.33], [-4.67, 2.03, 32.35], [-6.51, 10.54, 7.35], [-6.52, 7.52, 7.37], [-4.66, 6.34, 8.97], [-4.65, 9.03, 9.96], [-6.52, 6.33, 10.94], [-6.52, 9.02, 11.92], [-4.65, 7.83, 13.52], [-4.65, 10.19, 13.55], [-6.52, 6.39, 16.76], [-6.52, 8.75, 16.8], [-4.65, 7.56, 18.39], [-4.65, 10.25, 19.37], [-6.52, 7.56, 20.36], [-6.52, 10.25, 21.34], [-4.65, 9.06, 22.94], [-4.65, 6.05, 22.97], [-6.52, 7.62, 26.18], [-6.52, 9.99, 26.21], [-4.65, 8.79, 27.81], [-4.66, 6.11, 28.83], [-6.51, 8.8, 29.76], [-6.55, 6.12, 30.8], [-4.63, 10.2, 32.37], [-4.64, 7.47, 32.36], [-2.79, 5.16, 7.35], [-2.8, 2.14, 7.37], [-0.93, 0.96, 8.97], [-0.93, 3.65, 9.96], [-2.79, 0.96, 10.94], [-2.79, 3.65, 11.92], [-0.93, 2.45, 13.52], [-0.93, 4.82, 13.55], [-2.79, 1.01, 16.76], [-2.79, 3.38, 16.8], [-0.93, 2.18, 18.39], [-0.93, 4.88, 19.37], [-2.79, 2.18, 20.36], [-2.79, 4.88, 21.34], [-0.93, 3.68, 22.94], [-0.93, 0.67, 22.97], [-2.79, 2.24, 26.18], [-2.79, 4.61, 26.21], [-0.93, 3.42, 27.81], [-0.93, 0.72, 28.82], [-2.8, 3.42, 29.77], [-2.78, 0.73, 30.82], [-0.94, 4.73, 32.33], [-0.91, 2.03, 32.33], [-2.79, 10.54, 7.35], [-2.8, 7.52, 7.37], [-0.93, 6.34, 8.97], [-0.93, 9.03, 9.96], [-2.79, 6.33, 10.94], [-2.79, 9.02, 11.92], [-0.93, 7.83, 13.52], [-0.93, 10.19, 13.55], [-2.79, 6.39, 16.76], [-2.79, 8.75, 16.8], [-0.93, 7.56, 18.39], [-0.93, 10.25, 19.37], [-2.79, 7.56, 20.36], [-2.79, 10.25, 21.34], [-0.93, 9.06, 22.94], [-0.93, 6.05, 22.97], [-2.79, 7.62, 26.18], [-2.79, 9.99, 26.21], [-0.93, 8.79, 27.81], [-0.94, 6.1, 28.83], [-2.79, 8.79, 29.77], [-2.8, 6.12, 30.82], [-0.89, 10.13, 32.35], [-0.9, 7.41, 32.37], [-10.24, 5.16, 7.35], [-10.24, 2.14, 7.37], [-8.38, 0.96, 8.97], [-8.38, 3.65, 9.96], [-10.24, 0.96, 10.94], [-10.24, 3.65, 11.92], [-8.38, 2.45, 13.52], [-8.38, 4.82, 13.55], [-10.24, 1.01, 16.76], [-10.24, 3.38, 16.8], [-8.38, 2.18, 18.39], [-8.38, 4.88, 19.37], [-10.24, 2.18, 20.36], [-10.24, 4.88, 21.34], [-8.38, 3.68, 22.94], [-8.38, 0.67, 22.97], [-10.24, 2.24, 26.18], [-10.24, 4.61, 26.21], [-8.38, 3.42, 27.81], [-8.36, 0.73, 28.81], [-10.24, 3.41, 29.75], [-10.22, 0.72, 30.77], [-8.4, 4.75, 32.31], [-8.39, 2.03, 32.34], [-10.24, 10.54, 7.35], [-10.24, 7.52, 7.37], [-8.38, 6.34, 8.97], [-8.38, 9.03, 9.96], [-10.24, 6.33, 10.94], [-10.24, 9.02, 11.92], [-8.38, 7.83, 13.52], [-8.38, 10.19, 13.55], [-10.24, 6.39, 16.76], [-10.24, 8.75, 16.8], [-8.38, 7.56, 18.39], [-8.38, 10.25, 19.37], [-10.24, 7.56, 20.36], [-10.24, 10.25, 21.34], [-8.38, 9.06, 22.94], [-8.38, 6.05, 22.97], [-10.24, 7.62, 26.18], [-10.24, 9.99, 26.21], [-8.38, 8.79, 27.81], [-8.38, 6.11, 28.81], [-10.23, 8.78, 29.76], [-10.23, 6.1, 30.79], [-8.34, 10.13, 32.3], [-8.37, 7.42, 32.39], [-6.6, 7.32, 56.54], [-3.24, 6.23, 55.99], [-5.47, 5.17, 53.87], [-4.36, 8.39, 53.88], [-6.59, 7.31, 53.97], [-3.24, 6.24, 51.71], [-6.59, 7.32, 51.07], [-3.24, 6.24, 48.7], [-11.06, 5.17, 48.05], [-4.36, 8.39, 45.93], [-5.47, 5.16, 45.93], [-3.24, 6.24, 45.93], [-6.59, 7.32, 43.81], [-3.24, 6.24, 43.17], [-6.59, 7.32, 40.8], [-3.24, 6.24, 40.15], [-5.46, 5.12, 38.03], [-4.33, 8.33, 38.18], [-6.59, 7.31, 38.3], [-3.29, 6.23, 36.04], [-10.3, 5.78, 34.7], [-2.13, 9.47, 56.54], [-9.94, 8.38, 55.99], [-1.01, 7.32, 53.87], [-11.06, 10.54, 53.88], [-2.12, 9.46, 53.97], [-9.94, 8.39, 51.71], [-2.13, 9.47, 51.07], [-9.94, 8.39, 48.7], [-6.59, 7.32, 48.05], [-11.06, 10.54, 45.93], [-1.01, 7.32, 45.93], [-9.94, 8.39, 45.93], [-2.13, 9.47, 43.81], [-9.95, 8.39, 43.17], [-2.13, 9.47, 40.8], [-9.94, 8.39, 40.15], [-1.02, 7.31, 37.96], [-11.08, 10.54, 38.13], [-2.12, 9.45, 38.37], [-10.01, 8.46, 36.03], [-6.36, 7.14, 35.07], [-4.36, 3.02, 56.54], [-1.0, 1.93, 55.99], [-3.24, 0.86, 53.87], [-2.12, 4.09, 53.88], [-4.36, 3.01, 53.97], [-1.01, 1.94, 51.71], [-4.36, 3.01, 51.07], [-1.01, 1.94, 48.7], [-8.83, 0.86, 48.05], [-2.13, 4.09, 45.93], [-3.24, 0.86, 45.93], [-1.01, 1.94, 45.93], [-4.36, 3.01, 43.81], [-1.01, 1.94, 43.17], [-4.36, 3.01, 40.8], [-1.01, 1.94, 40.15], [-3.25, 0.84, 37.92], [-2.12, 4.1, 38.12], [-4.37, 2.97, 38.35], [-1.01, 1.96, 36.11], [-10.03, 0.47, 34.63], [-11.06, 5.17, 56.54], [-7.71, 4.08, 55.99], [-9.94, 3.01, 53.87], [-8.82, 6.24, 53.88], [-11.06, 5.16, 53.97], [-7.71, 4.09, 51.71], [-11.06, 5.17, 51.07], [-7.71, 4.09, 48.7], [-4.36, 3.01, 48.05], [-8.83, 6.24, 45.93], [-9.94, 3.01, 45.93], [-7.71, 4.09, 45.93], [-11.06, 5.16, 43.81], [-7.71, 4.09, 43.17], [-11.06, 5.16, 40.8], [-7.71, 4.09, 40.15], [-9.92, 3.05, 37.95], [-8.85, 6.32, 38.16], [-11.06, 5.19, 38.37], [-7.79, 4.4, 36.06], [-2.95, 3.58, 34.48], [-8.83, 0.87, 56.54], [-5.47, 10.53, 55.99], [-7.71, 9.47, 53.87], [-6.59, 1.94, 53.88], [-8.82, 0.86, 53.97], [-5.48, 10.54, 51.71], [-8.83, 0.86, 51.07], [-5.48, 10.54, 48.7], [-2.12, 9.47, 48.05], [-6.59, 1.94, 45.93], [-7.71, 9.47, 45.93], [-5.48, 10.54, 45.93], [-8.83, 0.86, 43.81], [-5.48, 10.54, 43.17], [-8.83, 0.86, 40.8], [-5.47, 10.54, 40.15], [-7.72, 9.48, 37.93], [-6.58, 1.93, 37.79], [-8.8, 0.89, 38.31], [-5.35, 10.18, 36.02], [-2.7, 8.97, 34.72]], "largest_force_eV_per_A": 0.025}, "notes_on_the_results": {"warnings": ["The slab of Sr₄P₂O carries a field, by which its levels are put 0.24 eV higher at the interface than in its middle. The values are less sure for that.", "In r²SCAN's narrower gaps the two crystals' bands overlap, so charge that passes between them may make the offsets too small.", "The joined cell has rearranged, moving an atom of Sr in Sr₄P₂O by 1.7 Å, and another search could end elsewhere.", "The crystals have begun to react or mix, and the values include that. These atoms have lost at least half of their shortest bonds to their own crystal, and are bonded to the other: 4 Sr of Sr₄P₂O (from O to Se)."]}, "run_times": ["structure search with the learned potential PET-MAD and D3 (249 atoms): 341 s on 16 vCPUs (Intel Xeon).", "r²SCAN+rVV10 potentials and edges of a bulk crystal in our DFT code, 2 runs (7 to 8 atoms): 6 s each on 16 vCPUs (AMD EPYC).", "HSE06 band edges of a bulk crystal in our DFT code, 2 runs (7 to 8 atoms): 9 to 15 s each on 16 vCPUs (AMD EPYC).", "r²SCAN+rVV10 relaxation of a slab in our DFT code (249 atoms): 2,023 s on 60 vCPUs (Intel Xeon).", "r²SCAN+rVV10 single point of a slab in our DFT code (249 atoms): 606 s on 60 vCPUs (Intel Xeon).", "r²SCAN+rVV10 relaxation of a slab in our DFT code, 2 runs (105 to 144 atoms): 282 to 353 s each on 16 vCPUs (Intel Xeon).", "r²SCAN+rVV10 single point of a slab in our DFT code, 2 runs (105 to 144 atoms): 121 to 236 s each on 16 vCPUs (Intel Xeon).", "r²SCAN+rVV10 relaxation of a slab in our DFT code, with no result as it stopped with an error, 2 runs: 765 to 822 s each on 16 vCPUs (AMD EPYC, Intel Xeon).", "r²SCAN+rVV10 single point of a slab in our DFT code, with no result as it stopped with an error, 2 runs: 1,254 to 1,268 s each on 16 vCPUs (Intel Xeon)."]}